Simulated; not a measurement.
{"series": "Local modes of O_Ge in germanium, by charge", "what_changes": "the charge", "about": "These values are gathered from the members' own records, and the series may have further members that aren't given here. A pair of members is compared in the methods that have both. The methods disagree on it if two put it in opposite orders, each by more than any stated margin, and it's otherwise too close to tell if one is within that margin. Signs are counted likewise. A percentage is null where the mean size is within the margin. Agreement between methods doesn't show that they're right.", "quantities": [{"quantity": "the harmonic wavenumber of the highest local vibrational mode of the defect's light atoms and their neighbours, in cm⁻¹", "methods_and_checks": ["Plane-wave PAW DFT in VASP, by finite displacements, in cells of 64 to 224 sites. Each method relaxes the defect itself, on one fixed lattice. A mode counts as local only outside the host's phonon bands, so a defect with none may still vibrate faster than one whose mode lies in a gap between them. Another method's value is for the mode that is highest in r²SCAN, though it may not be that method's own highest. It's r²SCAN's value times their ratio, which may be from a smaller cell or fewer k-points. A small v is a vacancy. For modes of heavier atoms, r²SCAN passed a check against 45 measured lines in semiconductors, with none in an oxide. It found no mode for one. Its harmonic values of the rest were 2.0% off on average and 9% at worst, and its changes between defects in one host were 8% off, with the right sign in 269 of the 270 that were over 3%. HSE06 was about 2% off, and PBEsol and RPBE 3 to 4% too low."], "members": [{"member": "-2", "note": "In r²SCAN it lies 130% above the host's phonon bands. The light atom with the largest share is O (91%), which is nearest to Ge at 1.82 Å and Ge at 1.82 Å.", "r²SCAN": 684.0, "HSE06": 707.0, "PBEsol": 589.0, "RPBE": 568.0}, {"member": "-1", "note": "In r²SCAN it lies 121% above the host's phonon bands. The light atom with the largest share is O (90%), which is nearest to Ge at 1.83 Å and Ge at 1.83 Å.", "r²SCAN": 655.0, "HSE06": 658.0}, {"member": "0", "note": "In r²SCAN it lies 112% above the host's phonon bands. The light atom with the largest share is O (90%), which is nearest to Ge at 1.84 Å and Ge at 1.84 Å. A small gap between its levels may soften it.", "r²SCAN": 628.0, "HSE06": 640.0, "PBEsol": 542.0, "RPBE": 529.0}], "agreement": {"margin": 10.0, "all methods": {"on_each_member's_sign": {"agree": 3, "disagree": 0}, "on_each_pair's_order": {"agree": 3, "disagree": 0}}, "HSE06 against r²SCAN": {"on_each_member's_sign": {"agree": 3, "disagree": 0}, "on_each_pair's_order": {"agree": 3, "disagree": 0}, "mean_difference": 12.7, "mean_absolute_difference_as_percent_of_the_mean_size": 1.9, "mean_absolute_difference_in_changes_between_members_as_percent_of_their_mean_size": 35.7}, "PBEsol against r²SCAN": {"on_each_member's_sign": {"agree": 2, "disagree": 0}, "on_each_pair's_order": {"agree": 1, "disagree": 0}, "mean_difference": -90.5, "mean_absolute_difference_as_percent_of_the_mean_size": 13.8, "mean_absolute_difference_in_changes_between_members_as_percent_of_their_mean_size": 16.1}, "RPBE against r²SCAN": {"on_each_member's_sign": {"agree": 2, "disagree": 0}, "on_each_pair's_order": {"agree": 1, "disagree": 0}, "mean_difference": -108.0, "mean_absolute_difference_as_percent_of_the_mean_size": 16.4, "mean_absolute_difference_in_changes_between_members_as_percent_of_their_mean_size": 30.4}}}]}